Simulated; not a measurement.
{"subject": "Diffusion of H along the Σ5 (310)[001] symmetric tilt boundary of Au (fcc)", "series": ["Solutes and the host's own atoms diffusing along the Σ5 (310)[001] symmetric tilt boundary of Au (fcc), in which the moving element changes", "Diffusion of H along grain boundaries of Au (fcc), in which the boundary changes", "Diffusion of H along the Σ5 (310)[001] symmetric tilt boundary of metals, in which the host changes"], "method": "Plane-wave PAW r²SCAN, at a cutoff of 510 eV, with no spin–orbit coupling, zero-point energy, tunnelling or entropy. The periodic cell has 74 sites and one defect, 7.7 Å from its images. Its size is fixed, as are the atoms at its second boundary, 12.4 Å away. The perfect crystal's cell has 108 sites, and meshes that are about as dense. A learned potential proposed the defect's forms and the hops between them, some of several atoms at once, within about 4.5 Å of the boundary. An optimiser of ours then relaxed on r²SCAN's forces the forms that might be lowest, and the forms and saddles of the lowest routes, aiming at 0.03 eV/Å, on 6 k-points and with a Gaussian smearing of 0.25 eV. Those runs had no spin. Hops in which atoms pass from site to site in a ring round the cell were left out. Each relaxed hop was traced from end to end, in steps that move no atom by more than about 0.7 Å, so a short one may have no points but its ends and its top. No frequencies were calculated. Each energy is a single point on 43 k-points, with a search for lower electronic states, extrapolated from a smearing of 0.15 eV. There the program solves a few k-points and interpolates to the rest, and the search's trials take a coarser mesh. The other methods are such single points on r²SCAN's deciding structures, on 43 k-points, scaled to their own volume of Au: PBEsol (480 eV, lengths × 0.9893) and RPBE (480 eV, lengths × 1.0183). Lengths, charges and moments are r²SCAN's. A route is a chain of hops that carries H on without end, at least partly along the named direction, and its migration barrier is its highest point over that defect's lowest form. Each activation energy counts from the lowest state in its own cell, so where the boundary binds the mover it can have a higher one than the crystal and still carry more. An activation energy adds the cost of forming that defect from the lowest state of H in the same cell, with the host's atoms taken from or given to the perfect crystal. H was made to travel only as an interstitial.", "known_errors": "In random cases without a gap, a second search, twice as hard and on another potential, changed the easiest direction's value by 0.03 eV on average (2% of the mean value), and by over 0.1 eV in 4 of 32, and the other direction's by 0.02 eV on average (1% of the mean value), and by over 0.1 eV in 3 of 32. In tests, mostly of metals' grain boundaries, a new search in a cell of about twice the area changed the easiest direction's value by 0.15 eV on average (8% of the mean value), and by over 0.1 eV in 7 of 12, and the other direction's by 0.13 eV on average (6% of the mean value), and by over 0.1 eV in 3 of 11. One ordered boundary or interface at 0 K isn't a real one, which is more disordered and has many routes.", "lab_check": "This sort missed its lab check, of activation energies in metals. Differences between guests in one metal were off by 0.41 eV, or 148% of their measured size. Differences between metals' self-diffusion were off by 0.50 eV, or 54% of their measured size. Most guests' measurements are of the triple product, which includes segregation, and were compared with the route's top over the guest in the perfect crystal. The median of three of our higher-energy boundaries stood for a polycrystal. Each was taken in its easiest direction, though a real polycrystal needs the harder ones too.", "clean_boundary": {"method": "r²SCAN", "crystal": "fcc", "sigma": 5, "disorientation_deg": 36.87, "energy_J_m2": 0.393, "excess_volume_A": 0.33, "work_of_separation_J_m2": 1.78, "roomiest_hole_radius_A": 2.22, "roomiest_hole_radius_in_the_bulk_A": 2.06, "repeat_in_coincidence_cells": 2, "found_by": "A search of 6,749 trials on interatomic potentials, ranked by the learned PET-MAD, varied the grains' slide, the boundary's number of atoms and its repeat, at the crystal's composition. r²SCAN relaxed the lowest candidates, and this is the lowest of those that ended soundly, or the simplest that ties with it. Another form lies within 3% of its energy."}, "in_the_perfect_crystal": [{"defect": "H on a site", "searched": {"PET-MAD": {"starts": 5, "forms": 1}, "r²SCAN": {"forms": 1}}, "forms": [{"form": "A", "H": {"neighbours_A": {"Au": [1.84, 1.84, 1.85]}, "next_atom_beyond_those_A": 3.34, "Voronoi_volume_A3": 14.7, "from_the_nearest_Au_site_A": 1.7, "Bader_charge_e": -0.03}, "over_the_lowest_form_eV": {"r²SCAN": 0.0}}], "lowest_form_over_the_lowest_state_of_H_here_eV": {"r²SCAN": 0.11, "PBEsol": 0.26, "RPBE": 0.02}}, {"defect": "H as an interstitial", "searched": {"PET-MAD": {"starts": 27, "forms": 3, "paths": 61}, "r²SCAN": {"forms": 1, "paths": 2, "further_tops_looked_at": 6}}, "forms": [{"form": "A", "H": {"neighbours_A": {"Au": [1.89, 1.9, 1.9, 1.9]}, "next_atom_beyond_those_A": 3.42, "Voronoi_volume_A3": 10.7, "Bader_charge_e": -0.04}, "over_the_lowest_form_eV": {"r²SCAN": 0.0}}], "lowest_form_over_the_lowest_state_of_H_here_eV": {"r²SCAN": 0.0, "PBEsol": 0.0, "RPBE": 0.0}, "main_hops": [{"hop": 1, "between_forms": ["A", "A"], "atoms_that_move_A": [["H", 2.06]], "H_at_the_top": {"neighbours_A": {"Au": [1.79, 1.8]}, "next_atom_beyond_those_A": 2.19, "Voronoi_volume_A3": 9.8, "Bader_charge_e": -0.01}, "top_over_its_two_ends_eV": {"r²SCAN": [0.17, 0.17]}, "top_over_the_lowest_form_eV": {"r²SCAN": 0.17}}], "lowest_route_in_any_direction": {"hops_in_a_repeat": 2, "repeat_A": 2.91, "highest_hop": 1, "migration_barrier_eV": {"r²SCAN": 0.17, "PBEsol": 0.12, "RPBE": 0.14}}}], "at_the_boundary": [{"defect": "H on a site", "searched": {"PET-MAD": {"starts": 42, "forms": 25}, "r²SCAN": {"forms": 5}}, "forms": [{"form": "A", "H": {"height_A": 2.02, "neighbours_A": {"Au": [1.83, 1.85, 1.9]}, "next_atom_beyond_those_A": 3.1, "Voronoi_volume_A3": 14.0, "from_the_nearest_Au_site_A": 1.52, "Bader_charge_e": -0.03}, "host_atoms_well_off_their_sites": 2, "over_the_lowest_form_eV": {"r²SCAN": 0.0}}, {"form": "B", "H": {"height_A": 1.26, "neighbours_A": {"Au": [1.82, 1.86, 1.9]}, "next_atom_beyond_those_A": 3.13, "Voronoi_volume_A3": 14.0, "from_the_nearest_Au_site_A": 1.69, "Bader_charge_e": -0.03}, "host_atoms_well_off_their_sites": 2, "over_the_lowest_form_eV": {"r²SCAN": 0.0}}, {"form": "C", "H": {"height_A": 0.52, "neighbours_A": {"Au": [1.82, 1.85, 1.89]}, "next_atom_beyond_those_A": 3.17, "Voronoi_volume_A3": 14.0, "from_the_nearest_Au_site_A": 1.39, "Bader_charge_e": -0.03}, "over_the_lowest_form_eV": {"r²SCAN": 0.01}}], "lowest_form_over_the_lowest_state_of_H_here_eV": {"r²SCAN": 0.05, "PBEsol": 0.02, "RPBE": 0.01}}, {"defect": "H as an interstitial", "searched": {"PET-MAD": {"starts": 171, "forms": 106, "paths": 1152}, "r²SCAN": {"forms": 14, "paths": 11, "further_tops_looked_at": 102}}, "forms": [{"form": "A", "H": {"height_A": 1.26, "neighbours_A": {"Au": [1.81, 1.84, 1.85]}, "next_atom_beyond_those_A": 2.85, "Voronoi_volume_A3": 13.0, "Bader_charge_e": -0.02}, "host_atoms_well_off_their_sites": 2, "over_the_lowest_form_eV": {"r²SCAN": 0.0}}, {"form": "B", "H": {"height_A": 1.27, "neighbours_A": {"Au": [1.8, 1.83, 1.85]}, "next_atom_beyond_those_A": 2.86, "Voronoi_volume_A3": 13.0, "Bader_charge_e": -0.02}, "host_atoms_well_off_their_sites": 2, "over_the_lowest_form_eV": {"r²SCAN": 0.0}}, {"form": "C", "H": {"height_A": 1.27, "neighbours_A": {"Au": [1.81, 1.84, 1.85]}, "next_atom_beyond_those_A": 2.85, "Voronoi_volume_A3": 13.0, "Bader_charge_e": -0.02}, "host_atoms_well_off_their_sites": 2, "over_the_lowest_form_eV": {"r²SCAN": 0.0}}, {"form": "D", "H": {"height_A": 0.52, "neighbours_A": {"Au": [1.81, 1.83, 1.85]}, "next_atom_beyond_those_A": 2.86, "Voronoi_volume_A3": 13.0, "Bader_charge_e": -0.02}, "over_the_lowest_form_eV": {"r²SCAN": 0.01}}, {"form": "E", "H": {"height_A": 1.27, "neighbours_A": {"Au": [1.81, 1.84, 1.85]}, "next_atom_beyond_those_A": 2.81, "Voronoi_volume_A3": 12.9, "Bader_charge_e": -0.02}, "host_atoms_well_off_their_sites": 2, "over_the_lowest_form_eV": {"r²SCAN": 0.01}}, {"form": "F", "H": {"height_A": 0.53, "neighbours_A": {"Au": [1.8, 1.83, 1.85]}, "next_atom_beyond_those_A": 2.89, "Voronoi_volume_A3": 13.0, "Bader_charge_e": -0.02}, "over_the_lowest_form_eV": {"r²SCAN": 0.01}}, {"form": "G", "H": {"height_A": 0.05, "neighbours_A": {"Au": [1.81, 1.86, 1.86]}, "next_atom_beyond_those_A": 2.91, "Voronoi_volume_A3": 12.8, "Bader_charge_e": -0.0}, "over_the_lowest_form_eV": {"r²SCAN": 0.05}}, {"form": "H", "H": {"height_A": 0.4, "neighbours_A": {"Au": [1.79, 1.9, 1.93]}, "next_atom_beyond_those_A": 2.79, "Voronoi_volume_A3": 12.4, "Bader_charge_e": -0.01}, "over_the_lowest_form_eV": {"r²SCAN": 0.05}}, {"form": "I", "H": {"height_A": 0.4, "neighbours_A": {"Au": [1.79, 1.91, 1.93]}, "next_atom_beyond_those_A": 2.78, "Voronoi_volume_A3": 12.4, "Bader_charge_e": -0.01}, "over_the_lowest_form_eV": {"r²SCAN": 0.06}}, {"form": "J", "H": {"height_A": 0.2, "neighbours_A": {"Au": [1.82, 1.87, 1.97]}, "next_atom_beyond_those_A": 2.42, "Voronoi_volume_A3": 12.2, "Bader_charge_e": -0.02}, "over_the_lowest_form_eV": {"r²SCAN": 0.08}}, {"form": "K", "H": {"height_A": 1.38, "neighbours_A": {"Au": [1.82, 1.86, 1.94, 2.4]}, "next_atom_beyond_those_A": 3.17, "Voronoi_volume_A3": 12.0, "Bader_charge_e": -0.01}, "over_the_lowest_form_eV": {"r²SCAN": 0.14}}], "lowest_form_over_the_lowest_state_of_H_here_eV": {"r²SCAN": 0.0, "PBEsol": 0.0, "RPBE": 0.0}, "main_hops": [{"hop": 1, "between_forms": ["F", "G"], "atoms_that_move_A": [["H", 1.32]], "H_at_the_top": {"height_A": 0.22, "neighbours_A": {"Au": [1.77, 1.8]}, "next_atom_beyond_those_A": 2.15, "Voronoi_volume_A3": 12.8, "Bader_charge_e": 0.0}, "top_over_its_two_ends_eV": {"r²SCAN": [0.08, 0.03]}, "top_over_the_lowest_form_eV": {"r²SCAN": 0.08}}, {"hop": 2, "between_forms": ["I", "B"], "atoms_that_move_A": [["H", 1.18], ["Au", 1.07]], "H_at_the_top": {"height_A": 0.72, "neighbours_A": {"Au": [1.74, 1.75]}, "next_atom_beyond_those_A": 2.43, "Voronoi_volume_A3": 13.0, "Bader_charge_e": 0.01}, "top_over_its_two_ends_eV": {"r²SCAN": [0.03, 0.09]}, "top_over_the_lowest_form_eV": {"r²SCAN": 0.09}}, {"hop": 3, "between_forms": ["F", "I"], "atoms_that_move_A": [["H", 1.19]], "H_at_the_top": {"height_A": 0.04, "neighbours_A": {"Au": [1.75, 1.75]}, "next_atom_beyond_those_A": 2.4, "Voronoi_volume_A3": 12.8, "Bader_charge_e": 0.01}, "top_over_its_two_ends_eV": {"r²SCAN": [0.09, 0.04]}, "top_over_the_lowest_form_eV": {"r²SCAN": 0.09}}, {"hop": 4, "between_forms": ["C", "H"], "atoms_that_move_A": [["H", 1.17], ["Au", 1.09]], "H_at_the_top": {"height_A": 0.74, "neighbours_A": {"Au": [1.75, 1.76]}, "next_atom_beyond_those_A": 2.43, "Voronoi_volume_A3": 12.9, "Bader_charge_e": 0.01}, "top_over_its_two_ends_eV": {"r²SCAN": [0.09, 0.04]}, "top_over_the_lowest_form_eV": {"r²SCAN": 0.1}}, {"hop": 5, "between_forms": ["H", "J"], "atoms_that_move_A": [["H", 0.94]], "H_at_the_top": {"height_A": 0.34, "neighbours_A": {"Au": [1.79, 1.84]}, "next_atom_beyond_those_A": 2.31, "Voronoi_volume_A3": 12.3, "Bader_charge_e": 0.01}, "top_over_its_two_ends_eV": {"r²SCAN": [0.06, 0.04]}, "top_over_the_lowest_form_eV": {"r²SCAN": 0.11}}, {"hop": 6, "between_forms": ["E", "A"], "atoms_that_move_A": [["H", 1.82], ["Au", 1.3], ["Au", 1.3]], "H_at_the_top": {"height_A": 1.06, "neighbours_A": {"Au": [1.74, 1.74]}, "next_atom_beyond_those_A": 2.54, "Voronoi_volume_A3": 12.5, "Bader_charge_e": 0.0}, "top_over_its_two_ends_eV": {"r²SCAN": [0.12, 0.13]}, "top_over_the_lowest_form_eV": {"r²SCAN": 0.13}}, {"hop": 7, "between_forms": ["F", "K"], "atoms_that_move_A": [["H", 2.26], ["Au", 0.87]], "H_at_the_top": {"height_A": 0.85, "neighbours_A": {"Au": [1.75, 1.79]}, "next_atom_beyond_those_A": 2.29, "Voronoi_volume_A3": 11.7, "Bader_charge_e": -0.0}, "top_over_its_two_ends_eV": {"r²SCAN": [0.22, 0.09]}, "top_over_the_lowest_form_eV": {"r²SCAN": 0.22}}, {"hop": 8, "between_forms": ["K", "J"], "atoms_that_move_A": [["H", 3.59]], "H_at_the_top": {"height_A": 0.8, "neighbours_A": {"Au": [1.86, 1.86, 2.01, 2.07]}, "next_atom_beyond_those_A": 2.77, "Voronoi_volume_A3": 10.8, "Bader_charge_e": -0.02}, "top_over_its_two_ends_eV": {"r²SCAN": [0.12, 0.17]}, "top_over_the_lowest_form_eV": {"r²SCAN": 0.25}}], "lowest_route_along_[001]": {"hops_in_a_repeat": 8, "repeat_A": {"[001]": 8.25, "[1-30]": 0.0}, "highest_hop": 6, "migration_barrier_eV": {"r²SCAN": 0.13, "PBEsol": 0.11, "RPBE": 0.13}}, "lowest_route_along_[1-30]": {"hops_in_a_repeat": 5, "repeat_A": {"[001]": 4.12, "[1-30]": 6.52}, "highest_hop": 8, "migration_barrier_eV": {"r²SCAN": 0.25, "PBEsol": 0.2, "RPBE": 0.23}}}], "result": {"in the perfect crystal": {"carried_in_r²SCAN_by": "H as an interstitial", "activation_energy_eV": {"r²SCAN": 0.17, "PBEsol": 0.12, "RPBE": 0.14}}, "along [001]": {"carried_in_r²SCAN_by": "H as an interstitial", "activation_energy_eV": {"r²SCAN": 0.13, "PBEsol": 0.11, "RPBE": 0.13}}, "along [1-30]": {"carried_in_r²SCAN_by": "H as an interstitial", "activation_energy_eV": {"r²SCAN": 0.25, "PBEsol": 0.2, "RPBE": 0.23}}, "segregation_energy_eV_negative_if_bound": {"r²SCAN": -0.38, "PBEsol": -0.38, "RPBE": -0.34}, "easiest_top_over_the_lowest_state_in_the_perfect_crystal_eV": {"r²SCAN": -0.25, "PBEsol": -0.27, "RPBE": -0.21}, "easiest_direction_less_the_perfect_crystal_eV": {"r²SCAN": -0.04, "PBEsol": -0.01, "RPBE": -0.01}, "agreement": "In r²SCAN, PBEsol and RPBE the difference is within 0.05 eV of zero.", "with_the_segregation_energy_counted": {"about": "That difference plus the segregation energy is the change in the activation energy of the flux of H, while it's dilute and in equilibrium with the perfect crystal. A strongly bound one soon fills its sites, and then gains less.", "easiest_direction_less_the_perfect_crystal_eV": {"r²SCAN": -0.42, "PBEsol": -0.39, "RPBE": -0.35}, "agreement": "The methods agree on the sign. In r²SCAN, PBEsol and RPBE that flux has a lower activation energy along the boundary. They span 0.07 eV, or 17% of the largest."}, "log10_rates": {"about": "The common logarithm of (kT/h) exp(−E/kT), per second, with that activation energy as E. The prefactor is assumed, and entropies and correlation are left out, so it may be off by a few powers of ten.", "at_100_C": {"easiest direction": {"r²SCAN": 11.1, "PBEsol": 11.4, "RPBE": 11.1, "spread": 0.3}, "perfect crystal": {"r²SCAN": 10.6, "PBEsol": 11.3, "RPBE": 11.0, "spread": 0.7}}, "at_400_C": {"easiest direction": {"r²SCAN": 12.2, "PBEsol": 12.3, "RPBE": 12.2, "spread": 0.1}, "perfect crystal": {"r²SCAN": 11.9, "PBEsol": 12.2, "RPBE": 12.1, "spread": 0.3}}}}, "structures": {"of": "H as an interstitial, at the boundary, relaxed in r²SCAN", "cell_A": [[4.1245, 6.5214, 0.0], [-4.1245, 6.5214, 0.0], [0.0, 0.0, 24.7819]], "boundary_at_z_A": 12.39, "symbols": "Au Au Au Au Au Au Au Au Au Au Au Au Au Au Au Au Au Au Au Au Au Au Au Au Au Au Au Au Au Au Au Au Au Au Au Au Au Au Au Au Au Au Au Au Au Au Au Au Au Au Au Au Au Au Au Au Au Au Au Au Au Au Au Au Au Au Au Au Au Au Au Au Au Au H", "lowest_form_A": [[1.03, 4.71, 0.21], [-3.1, 6.75, 0.44], [-1.19, 8.83, 0.66], [-0.87, 2.31, 0.67], [1.03, 7.2, 1.32], [3.19, 5.26, 1.93], [-1.13, 5.27, 1.93], [3.11, 7.11, 22.86], [-1.05, 7.11, 22.86], [1.03, 2.49, 23.34], [1.03, 8.75, 23.65], [-0.49, 11.14, 24.03], [-1.59, 4.63, 24.04], [1.02, 9.8, 2.42], [1.03, 3.21, 2.59], [-1.05, 7.81, 3.25], [3.11, 7.81, 3.26], [-3.1, 5.88, 3.83], [1.03, 5.86, 3.86], [-1.06, 3.92, 4.47], [-1.02, 10.43, 4.49], [1.02, 8.5, 5.15], [1.03, 1.97, 5.16], [-1.04, 6.52, 5.81], [3.08, 6.53, 5.82], [1.02, 4.59, 6.45], [1.01, 11.1, 6.46], [-1.05, 2.65, 7.08], [-1.04, 9.17, 7.12], [-3.09, 7.2, 7.74], [1.0, 7.22, 7.78], [3.06, 5.25, 8.39], [-1.03, 5.25, 8.39], [1.01, 3.34, 9.07], [1.03, 9.81, 9.14], [3.06, 7.84, 9.6], [-1.07, 7.88, 9.68], [-3.1, 5.87, 10.37], [1.08, 6.02, 10.58], [-1.07, 10.63, 10.98], [-0.98, 4.1, 11.0], [0.88, 1.83, 11.53], [2.31, 8.21, 12.24], [-0.64, 8.34, 12.52], [3.15, 5.96, 13.62], [1.06, 4.2, 12.96], [1.03, 10.73, 12.84], [-1.05, 5.87, 13.72], [-3.06, 7.83, 14.26], [1.04, 7.71, 14.58], [-1.03, 3.2, 14.77], [-1.01, 9.79, 14.88], [1.03, 5.12, 15.65], [-3.09, 5.16, 15.61], [3.16, 7.17, 16.3], [-1.08, 7.17, 16.34], [1.04, 9.15, 16.96], [1.02, 2.59, 16.92], [-1.03, 4.54, 17.55], [-1.04, 11.06, 17.55], [1.04, 6.52, 18.2], [-3.1, 6.49, 18.25], [-1.02, 8.48, 18.91], [-1.04, 1.96, 18.9], [1.03, 10.4, 19.51], [1.03, 3.92, 19.54], [3.02, 5.87, 20.15], [-0.96, 5.88, 20.16], [-3.09, 7.89, 20.76], [1.03, 7.83, 20.91], [-1.0, 9.78, 21.56], [-1.07, 3.26, 21.57], [-3.1, 5.33, 21.88], [1.03, 5.22, 22.23], [-0.13, 7.24, 11.13]], "top_of_the_easiest_route_A": [[1.03, 4.71, 0.21], [-3.1, 6.75, 0.44], [-1.19, 8.83, 0.66], [-0.87, 2.31, 0.67], [1.03, 7.2, 1.32], [3.19, 5.26, 1.93], [-1.13, 5.27, 1.93], [3.11, 7.11, 22.86], [-1.05, 7.11, 22.86], [1.03, 2.49, 23.34], [1.03, 8.75, 23.65], [-0.49, 11.14, 24.03], [-1.59, 4.63, 24.04], [1.03, 9.78, 2.42], [1.04, 3.2, 2.59], [-1.05, 7.78, 3.25], [3.12, 7.79, 3.25], [-3.1, 5.84, 3.85], [1.04, 5.83, 3.86], [-1.05, 3.88, 4.47], [-1.01, 10.39, 4.51], [1.02, 8.46, 5.14], [1.05, 1.92, 5.16], [-1.03, 6.45, 5.8], [3.1, 6.47, 5.81], [1.03, 4.5, 6.47], [1.04, 11.02, 6.48], [-1.03, 2.59, 7.05], [-1.03, 9.09, 7.15], [-3.05, 7.13, 7.72], [0.99, 7.14, 7.71], [3.09, 5.12, 8.36], [-1.03, 5.13, 8.41], [1.01, 3.21, 9.23], [1.06, 9.74, 9.24], [3.09, 7.71, 9.47], [-1.01, 7.83, 9.7], [-3.07, 5.91, 10.37], [1.0, 5.9, 10.38], [-1.03, 10.73, 11.02], [-1.04, 4.16, 11.15], [0.39, 1.73, 11.75], [1.68, 8.23, 11.76], [-1.03, 8.44, 12.58], [3.09, 6.2, 13.33], [1.09, 4.2, 12.99], [0.97, 10.71, 13.01], [-1.04, 5.91, 13.71], [-3.12, 7.9, 14.41], [1.05, 7.89, 14.41], [-1.03, 3.34, 14.86], [-1.04, 9.94, 14.93], [1.06, 5.31, 15.62], [-3.12, 5.31, 15.63], [3.09, 7.27, 16.25], [-1.04, 7.27, 16.31], [1.04, 9.23, 16.91], [1.02, 2.71, 16.94], [-1.02, 4.64, 17.56], [-1.04, 11.16, 17.56], [1.03, 6.61, 18.22], [-3.1, 6.59, 18.22], [-1.01, 8.56, 18.9], [-1.05, 2.03, 18.89], [1.03, 10.46, 19.48], [1.03, 3.98, 19.56], [3.03, 5.93, 20.15], [-0.97, 5.93, 20.16], [-3.1, 7.92, 20.76], [1.03, 7.87, 20.9], [-1.0, 9.81, 21.56], [-1.07, 3.29, 21.57], [-3.1, 5.35, 21.88], [1.03, 5.24, 22.23], [-1.12, 7.22, 11.33]]}, "run_times": ["search for forms and paths on the learned potential PET-MAD, 19 runs (74 to 109 atoms): 2 to 410 s each on 8 vCPUs (AMD EPYC, Intel Xeon).", "search for forms and paths on the learned potential PET-MAD (75 atoms): 2,202 s on 16 vCPUs (Intel Xeon).", "force constants on the learned potential PET-MAD, from which DFT's optimiser starts, 26 runs (74 to 75 atoms): 23 to 54 s each on 8 vCPUs (AMD EPYC, Intel Xeon).", "r²SCAN relaxations of forms, paths and saddles in the DFT code, 38 runs (74 to 109 atoms): 118 to 3,646 s each on 8 vCPUs (AMD EPYC, AMD EPYC 9755, Intel Xeon).", "r²SCAN single point, with a search for lower electronic states, in the DFT code, 23 runs (74 to 75 atoms): 750 to 1,696 s each on 8 vCPUs (AMD EPYC 9755, Intel Xeon, Intel Xeon 6975P-C).", "PBEsol stresses of the perfect crystal, for its lattice, in the DFT code (1 atoms): 5 s on 16 vCPUs (AMD EPYC).", "PBEsol single point, with a search for lower electronic states, in the DFT code, 9 runs (74 to 75 atoms): 334 to 677 s each on 8 vCPUs (AMD EPYC, AMD EPYC 9755).", "RPBE stresses of the perfect crystal, for its lattice, in the DFT code (1 atoms): 8 s on 16 vCPUs (AMD EPYC).", "RPBE single point, with a search for lower electronic states, in the DFT code, 9 runs (74 to 75 atoms): 353 to 976 s each on 8 vCPUs (AMD EPYC, AMD EPYC 9755, Intel Xeon).", "r²SCAN relaxations of forms, paths and saddles in the DFT code, 18 runs (75 atoms): 10 to 75 s each on one H100.", "r²SCAN single point, with a search for lower electronic states, in the DFT code, 2 runs (108 atoms): 38 to 39 s each on one H100.", "PBEsol single point, with a search for lower electronic states, in the DFT code, 2 runs (108 atoms): 23 to 25 s each on one H100.", "RPBE single point, with a search for lower electronic states, in the DFT code, 2 runs (108 atoms): 17 to 18 s each on one H100.", "r²SCAN single point, with a search for lower electronic states, in the DFT code, 2 runs (109 atoms): 302 to 389 s each on 16 vCPUs (AMD EPYC 9755, Intel Xeon 6975P-C).", "PBEsol single point, with a search for lower electronic states, in the DFT code, 2 runs (109 atoms): 173 to 196 s each on 16 vCPUs (AMD EPYC 9755).", "RPBE single point, with a search for lower electronic states, in the DFT code, 2 runs (109 atoms): 168 to 188 s each on 16 vCPUs (AMD EPYC 9755, Intel Xeon 6975P-C)."]}